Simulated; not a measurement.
{"series": "Wet etching of Si(OH)₃–NHSiH₃ by H₃PO₄", "what_changes": "the number of explicit waters", "about": "These values are gathered from the members' own records, and the series may have further members that aren't given here. A pair of members is compared in the methods that have both. The methods disagree on it if two put it in opposite orders, each by more than any stated margin, and it's otherwise too close to tell if one is within that margin. Signs are counted likewise. A percentage is null where the mean size is within the margin. Agreement between methods doesn't show that they're right.", "quantities": [{"quantity": "the free-energy barrier at 25 °C, in kJ/mol, as the largest rise from the separate reactants, their complex or an intermediate", "methods_and_checks": ["Each cluster is a free molecule, whose name gives the bond that breaks after a dash, or as atoms 1 and 2 of its SMILES, and one step's rate isn't a film's etch rate. The functionals' values are def2-TZVPD single points by PySCF 2.15.1, in SMD water unless another continuum is named, on B3LYP-D4's structures, which a learned potential proposed, and with B3LYP-D4's vibrations. Any CCSD(T) is Psi4 1.11's DLPNO, with MP2's correction to the basis limit and ωB97M-V's solvation. The separate reactants are the cluster alone, and the etchant with its waters, each at 1 mol/L but for water, which is pure. Every method's barrier is along the path whose top is the lowest found by ωB97M-V, though it may start from a minimum beside that path, and every method's highest free energy is on that same path, which needn't be the lowest by the other methods. These calculations missed their check against measurements. ωB97M-V's barriers are 13 kJ/mol (17%) off on average for molecules in water, and order 49 of 53 clearly different pairs rightly, but its differences are about as far off as the measured ones are large. Against films' etch rates it's 27 kJ/mol (30%) off for Si, Ge and their compounds, and 44 (54%) too low for metals' oxides. It orders only 24 of 35 clear pairs of films rightly, and wrongly makes nitride faster than silica in dilute HF, and Ge slower than Si in H₂O₂."], "members": [{"member": "no further water molecules", "note": "Associative.", "ωB97M-V": 31.1, "PBE0-D3(BJ)": 26.3, "r²SCAN-D4": 24.5, "LC-ωPBE-D3(BJ)": 28.6, "CCSD(T)": 34.8, "ωB97M-V in C-PCM": 34.6}, {"member": "1 further water molecule", "note": "Associative.", "ωB97M-V": 34.2, "PBE0-D3(BJ)": 32.2, "r²SCAN-D4": 28.8, "LC-ωPBE-D3(BJ)": 34.8, "ωB97M-V in C-PCM": 38.2}, {"member": "2 further water molecules", "note": "Associative.", "ωB97M-V": 41.2, "PBE0-D3(BJ)": 38.8, "r²SCAN-D4": 33.9, "LC-ωPBE-D3(BJ)": 42.6, "ωB97M-V in C-PCM": 40.9}, {"member": "3 further water molecules", "note": "Associative.", "ωB97M-V": 42.7, "PBE0-D3(BJ)": 39.0, "r²SCAN-D4": 34.1, "LC-ωPBE-D3(BJ)": 43.8, "CCSD(T)": 49.6, "ωB97M-V in C-PCM": 39.8}, {"member": "4 further water molecules", "note": "Associative.", "ωB97M-V": 38.5, "PBE0-D3(BJ)": 39.7, "r²SCAN-D4": 35.8, "LC-ωPBE-D3(BJ)": 40.2, "ωB97M-V in C-PCM": 37.0}, {"member": "6 further water molecules", "note": "Associative.", "ωB97M-V": 36.5, "PBE0-D3(BJ)": 38.4, "r²SCAN-D4": 33.6, "LC-ωPBE-D3(BJ)": 38.1, "ωB97M-V in C-PCM": 41.5}], "agreement": {"margin": 4.0, "all methods": {"on_each_member's_sign": {"agree": 6, "disagree": 0}, "on_each_pair's_order": {"agree": 3, "disagree": 0, "too_close_to_tell": 12}}, "PBE0-D3(BJ) against ωB97M-V": {"on_each_member's_sign": {"agree": 6, "disagree": 0}, "on_each_pair's_order": {"agree": 7, "disagree": 0, "too_close_to_tell": 8}, "mean_difference": -1.63, "mean_absolute_difference_as_percent_of_the_mean_size": 7.1, "mean_absolute_difference_in_changes_between_members_as_percent_of_their_mean_size": 60.0}, "r²SCAN-D4 against ωB97M-V": {"on_each_member's_sign": {"agree": 6, "disagree": 0}, "on_each_pair's_order": {"agree": 7, "disagree": 0, "too_close_to_tell": 8}, "mean_difference": -5.58, "mean_absolute_difference_as_percent_of_the_mean_size": 14.9, "mean_absolute_difference_in_changes_between_members_as_percent_of_their_mean_size": 54.2}, "LC-ωPBE-D3(BJ) against ωB97M-V": {"on_each_member's_sign": {"agree": 6, "disagree": 0}, "on_each_pair's_order": {"agree": 9, "disagree": 0, "too_close_to_tell": 6}, "mean_difference": 0.65, "mean_absolute_difference_as_percent_of_the_mean_size": 4.0, "mean_absolute_difference_in_changes_between_members_as_percent_of_their_mean_size": 30.0}, "ωB97M-V in C-PCM against ωB97M-V": {"on_each_member's_sign": {"agree": 6, "disagree": 0}, "on_each_pair's_order": {"agree": 3, "disagree": 0, "too_close_to_tell": 12}, "mean_difference": 1.3, "mean_absolute_difference_as_percent_of_the_mean_size": 7.7, "mean_absolute_difference_in_changes_between_members_as_percent_of_their_mean_size": 73.8}, "CCSD(T) against ωB97M-V": {"on_each_member's_sign": {"agree": 2, "disagree": 0}, "on_each_pair's_order": {"agree": 1, "disagree": 0}, "mean_difference": 5.3, "mean_absolute_difference_as_percent_of_the_mean_size": 14.4, "mean_absolute_difference_in_changes_between_members_as_percent_of_their_mean_size": 27.6}}}, {"quantity": "the path's highest free energy above the separate reactants at 25 °C, in kJ/mol", "methods_and_checks": ["Each cluster is a free molecule, whose name gives the bond that breaks after a dash, or as atoms 1 and 2 of its SMILES, and one step's rate isn't a film's etch rate. The functionals' values are def2-TZVPD single points by PySCF 2.15.1, in SMD water unless another continuum is named, on B3LYP-D4's structures, which a learned potential proposed, and with B3LYP-D4's vibrations. Any CCSD(T) is Psi4 1.11's DLPNO, with MP2's correction to the basis limit and ωB97M-V's solvation. The separate reactants are the cluster alone, and the etchant with its waters, each at 1 mol/L but for water, which is pure. Every method's barrier is along the path whose top is the lowest found by ωB97M-V, though it may start from a minimum beside that path, and every method's highest free energy is on that same path, which needn't be the lowest by the other methods. These calculations missed their check against measurements. ωB97M-V's barriers are 13 kJ/mol (17%) off on average for molecules in water, and order 49 of 53 clearly different pairs rightly, but its differences are about as far off as the measured ones are large. Against films' etch rates it's 27 kJ/mol (30%) off for Si, Ge and their compounds, and 44 (54%) too low for metals' oxides. It orders only 24 of 35 clear pairs of films rightly, and wrongly makes nitride faster than silica in dilute HF, and Ge slower than Si in H₂O₂."], "members": [{"member": "no further water molecules", "ωB97M-V": 31.1, "PBE0-D3(BJ)": 26.3, "r²SCAN-D4": 24.5, "LC-ωPBE-D3(BJ)": 28.6, "CCSD(T)": 34.8, "ωB97M-V in C-PCM": 34.6}, {"member": "1 further water molecule", "ωB97M-V": 34.2, "PBE0-D3(BJ)": 32.2, "r²SCAN-D4": 28.8, "LC-ωPBE-D3(BJ)": 34.8, "ωB97M-V in C-PCM": 38.2}, {"member": "2 further water molecules", "ωB97M-V": 41.2, "PBE0-D3(BJ)": 38.8, "r²SCAN-D4": 33.9, "LC-ωPBE-D3(BJ)": 42.6, "ωB97M-V in C-PCM": 40.9}, {"member": "3 further water molecules", "ωB97M-V": 42.7, "PBE0-D3(BJ)": 39.0, "r²SCAN-D4": 34.1, "LC-ωPBE-D3(BJ)": 43.8, "CCSD(T)": 49.6, "ωB97M-V in C-PCM": 39.8}, {"member": "4 further water molecules", "ωB97M-V": 38.5, "PBE0-D3(BJ)": 39.7, "r²SCAN-D4": 35.8, "LC-ωPBE-D3(BJ)": 40.2, "ωB97M-V in C-PCM": 37.0}, {"member": "6 further water molecules", "ωB97M-V": 36.5, "PBE0-D3(BJ)": 38.4, "r²SCAN-D4": 33.6, "LC-ωPBE-D3(BJ)": 38.1, "ωB97M-V in C-PCM": 41.5}], "agreement": {"margin": 4.0, "all methods": {"on_each_member's_sign": {"agree": 6, "disagree": 0}, "on_each_pair's_order": {"agree": 3, "disagree": 0, "too_close_to_tell": 12}}, "PBE0-D3(BJ) against ωB97M-V": {"on_each_member's_sign": {"agree": 6, "disagree": 0}, "on_each_pair's_order": {"agree": 7, "disagree": 0, "too_close_to_tell": 8}, "mean_difference": -1.63, "mean_absolute_difference_as_percent_of_the_mean_size": 7.1, "mean_absolute_difference_in_changes_between_members_as_percent_of_their_mean_size": 60.0}, "r²SCAN-D4 against ωB97M-V": {"on_each_member's_sign": {"agree": 6, "disagree": 0}, "on_each_pair's_order": {"agree": 7, "disagree": 0, "too_close_to_tell": 8}, "mean_difference": -5.58, "mean_absolute_difference_as_percent_of_the_mean_size": 14.9, "mean_absolute_difference_in_changes_between_members_as_percent_of_their_mean_size": 54.2}, "LC-ωPBE-D3(BJ) against ωB97M-V": {"on_each_member's_sign": {"agree": 6, "disagree": 0}, "on_each_pair's_order": {"agree": 9, "disagree": 0, "too_close_to_tell": 6}, "mean_difference": 0.65, "mean_absolute_difference_as_percent_of_the_mean_size": 4.0, "mean_absolute_difference_in_changes_between_members_as_percent_of_their_mean_size": 30.0}, "ωB97M-V in C-PCM against ωB97M-V": {"on_each_member's_sign": {"agree": 6, "disagree": 0}, "on_each_pair's_order": {"agree": 3, "disagree": 0, "too_close_to_tell": 12}, "mean_difference": 1.3, "mean_absolute_difference_as_percent_of_the_mean_size": 7.7, "mean_absolute_difference_in_changes_between_members_as_percent_of_their_mean_size": 73.8}, "CCSD(T) against ωB97M-V": {"on_each_member's_sign": {"agree": 2, "disagree": 0}, "on_each_pair's_order": {"agree": 1, "disagree": 0}, "mean_difference": 5.3, "mean_absolute_difference_as_percent_of_the_mean_size": 14.4, "mean_absolute_difference_in_changes_between_members_as_percent_of_their_mean_size": 27.6}}}]}